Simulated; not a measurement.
{"material": "P4/mmm BaNb₇O₉(001) on Im-3 IrP₃(100)", "family": "metals on semiconductors and insulators", "design": {"substrate": "IrP3", "film": "BaNb7O9", "fit": 1}, "method": "One abrupt interface between two stoichiometric slabs in vacuum, at 0 K, with the film strained to the substrate. Indices are on the axes of each space group's standard setting. Each crystal was relaxed beforehand in r²SCAN+rVV10 in VASP. The learned potential PET-MAD ranked its faces and endings, and with D3 chose the arrangement, and but for magnetic metals and some other magnets set the film's thinning and inner displacements and each slab's far face, which DFT holds as they are. r²SCAN+rVV10 in our DFT code (PAW, 480 eV, dipole correction) relaxed up to 6 Å on each side of the interface, and the same atoms of each slab alone, for up to three pairs of endings. The values are those of the pair with the highest work of separation less the cost of its two cuts, which is the potential's less what the bare slabs gain in DFT. Band edges are those of the unstrained bulk crystals in HSE06, plus any spin–orbit shift from r²SCAN in VASP, lined up by the atoms' potentials in each slab's middle, and followed to the interface along any field there.", "check_against_measurements": {"summary": "The barriers were compared with published measurements on 249 pairs, whatever face was measured and with a pair's two barriers related by its measured gap, and were 0.45 eV off for electrons and 0.53 for holes (root mean square), with the largest misses on wide gaps. Their differences between two substrates under one metal beat predicting none, though for electrons only narrowly without the gaps of over 5 eV, but those between two metals on one substrate didn't: they were 0.44 eV off against 0.38, though 70% of those measured at 0.2 eV or more had the right sign. The works were compared with those of 62 pairs, mostly from liquid drops on ceramics or glass and then raised by 28% (the median by which the solid metals' calculated surface energies exceed their liquids' measured surface tensions), and were 0.76 J/m² too high on average, most of all on nitrides, SiC and diamond, and their differences were worse than predicting none (1.04 against 0.54 J/m²). The dipole is unchecked. Where two metals' barriers were calculated to differ by 0.65 eV or more, the measured difference was typically a third of that, so a ranking of metals is the calculation's, and may not hold in real contacts. The 25 electron barriers that were calculated at 0.6 eV or less, with 1.5 eV or more for holes, were 0.5 eV too low on average. About a fifth of the library was added after this comparison: most of its magnets, ordered alloys and semimetals, every crystal of over 24 atoms, and those with Pr, Nd or a noble gas. Eleven electron barriers with those metals, seven of them Cr's, were then 0.77 eV off, or 0.43 without Cr on BN, which was 2.2 eV too low. Three more were stopped unfinished.", "properties": {"electron barrier": {"bar": "missed, with an error in a change of substrate of 0.63 eV, against a bar of 0.40 and 1.31 for predicting no change", "least_change_taken_as_resolved": "0.65 eV"}, "hole barrier": {"bar": "missed, with an error in a change of substrate of 0.80 eV, against a bar of 0.40 and 1.71 for predicting no change", "least_change_taken_as_resolved": "0.8 eV"}}, "failed": {"a barrier's change between two metals on one substrate": "an error of 0.44 eV, against a bar of 0.40 and 0.38 for predicting no change", "work of separation": "an error in a change of 1.04 J/m², against a bar of 0.45 and 0.54 for predicting no change"}}, "known_limit": "Against measurements of liquid metals on crystals with a gap, this method's works of separation did worse than predicting no change. They are those of ideal, clean faces, and can be many times the measured ones, above all on diamond, SiC and nitrides.", "warnings": ["Nothing tests how far the two crystals would react in time, or whether this interface could be grown. Other faces, endings or oxygen contents can give very different values."], "caution": "Some of these results are doubtful; see the notes after them.", "substrate": {"formula": "IrP3", "space_group": "Im-3", "lattice_lengths_A": [8.019, 8.019, 8.019], "face": "(100)", "cells_in_the_ending": 1, "outer_planes_before_relaxing": "P₂, P₄ at 1.1 Å, Ir₄ at 2.0 Å, P₄ at 2.9 Å (the cut goes through a plane of P₄, and leaves it partly filled, with P₂)", "on_the_relaxed_bare_face": "each element's outermost atom lies at a depth of 0.0 Å for P and 1.4 Å for Ir", "hse06_gap_eV": 0.7, "r2scan_rvv10_gap_without_spin_orbit_coupling_eV": 0.28, "spin_orbit_coupling_included": true, "bare_ionisation_energy_eV": 4.96, "bare_electron_affinity_eV": 4.26}, "film": {"formula": "BaNb7O9", "space_group": "P4/mmm", "lattice_lengths_A": [4.191, 4.191, 12.408], "face": "(001)", "cells_in_the_ending": 1, "outer_planes_before_relaxing": "NbO₂, Nb₂O at 2.1 Å", "on_the_relaxed_bare_face": "each element's outermost atom lies at a depth of 0.0 Å for O, 0.1 Å for Nb and 10.6 Å for Ba", "note": "The lattice lengths are the unstrained crystal's, and the bare levels the strained film's.", "bare_work_function_eV": 2.74}, "fit": "4 cells of BaNb₇O₉(001) on 1 of IrP₃(100), with [010] along [001], in 64.3 Å² and 164 atoms; the film is strained by −4.3% and −4.3% in the plane and +2.7% along its normal", "values": {"electron_barrier_eV": 1.12, "hole_barrier_eV": -0.43, "work_of_separation_J_per_m2": 1.47, "shortest_distance_across_A": 2.49, "interface_dipole_eV": -2.65}, "standard_errors": {"work_of_separation_J_per_m2": 0.02, "electron_barrier_eV": 0.43, "hole_barrier_eV": 0.43, "interface_dipole_eV": 0.67, "shortest_distance_across_A": 0.27}, "definitions": {"electron_barrier_eV": "The substrate's conduction edge less the Fermi level.", "hole_barrier_eV": "The Fermi level less the substrate's valence edge.", "work_of_separation_J_per_m2": "The energy to part the interface into two relaxed slabs, with the film still strained.", "shortest_distance_across_A": "The shortest distance between an atom of the substrate and one of the film.", "interface_dipole_eV": "How far joining raises the film's levels against the substrate's, from where a common vacuum level puts them.", "standard_errors": "Rough allowances for tied endings, a field in a slab, charge in r²SCAN's bands or a semimetal's gap on the k-mesh. They aren't statistical, and leave out the method's own error."}, "search": ["the learned potential PET-MAD, with D3's dispersion, relaxed 32 placings of 2 pairs of endings, and has a work of separation of 1.45 J/m² for this one", "IrP₃ ends, before relaxing and in one cell of its face, in P₂, P₄ at 1.1 Å, Ir₄ at 2.0 Å, P₄ at 2.9 Å (the cut goes through a plane of P₄, and leaves it partly filled, with P₂)", "BaNb₇O₉ ends, before relaxing and in one cell of its face, in NbO₂, Nb₂O at 2.1 Å"], "other_endings": ["in the same DFT with BaNb₇O₉ ending in BaO, NbO₂ at 2.0 Å, which ranks 0.05 J/m² behind: electron barrier 1.02 eV, hole barrier −0.32 eV, dipole −3.69 eV and work of separation 1.44 J/m², with a bare work function of 1.59 eV for BaNb₇O₉ and O–P nearest across (its joined cell's furthest atom, of P, moved 1.27 Å; less sure, for charge in r²SCAN's own bands, a negative barrier, states deep in a bare slab's gap, a rearranged joined cell and a rearranged bare slab)", "another pair of endings ties with the first, in this ranking or in the potential's alone, so its values could have come first"], "bonding": "shortest distance across 2.49 Å (Nb–P, the film's atom first); contacts within 1.17 times their covalent radii and 0.7 Å of both atoms' shortest: Nb–P 9.3 per nm² at 2.49–2.75 Å", "structure": {"cell_A": [[8.019, 0.0, 0.0], [0.0, 8.019, 0.0], [0.0, 0.0, 50.4]], "symbols": "P P P P P P Ir Ir Ir Ir P P P P P P P P P P P P Ir Ir Ir Ir P P P P P P P P P P P P Ir Ir Ir Ir P P P P P P P P P P P P Ir Ir Ir Ir P P P P P P P P P P P P Ir Ir Ir Ir P P P P P P P P P P P P Ir Ir Ir Ir P P P P P P Ba O O O Nb Nb Nb O Nb O O O Nb Nb Nb O O Ba O O O Nb Nb Nb O Nb O O O Nb Nb Nb O O Ba O O O Nb Nb Nb O Nb O O O Nb Nb Nb O O Ba O O O Nb Nb Nb O Nb O O O Nb Nb Nb O O", "substrate_atoms": 96, "positions_from_the_learned_potential_A": [[8.01, 2.87, 7.29], [8.02, 5.14, 7.29], [2.93, 0.0, 7.96], [5.08, 0.0, 7.96], [4.0, 5.03, 8.21], [4.0, 2.99, 8.2], [1.95, 6.0, 8.73], [6.06, 2.01, 8.73], [6.06, 6.01, 8.73], [1.95, 2.02, 8.73], [8.02, 6.93, 9.56], [8.02, 1.09, 9.56], [1.13, 4.01, 9.6], [6.88, 4.01, 9.6], [2.89, 6.84, 10.67], [5.13, 1.18, 10.67], [5.13, 6.84, 10.67], [2.88, 1.18, 10.67], [6.85, 4.01, 11.82], [1.17, 4.01, 11.82], [0.0, 1.12, 11.89], [0.0, 6.91, 11.89], [6.01, 2.0, 12.69], [2.0, 6.01, 12.69], [2.0, 2.0, 12.69], [6.01, 6.01, 12.69], [4.01, 2.89, 13.53], [4.01, 5.12, 13.53], [5.18, 0.0, 13.58], [2.84, 0.0, 13.58], [6.9, 2.84, 14.7], [1.12, 5.18, 14.7], [1.12, 2.84, 14.7], [6.9, 5.18, 14.7], [2.84, 0.0, 15.81], [5.18, 0.0, 15.81], [4.01, 5.12, 15.86], [4.01, 2.89, 15.86], [2.0, 6.01, 16.7], [6.01, 2.0, 16.7], [6.01, 6.01, 16.7], [2.0, 2.0, 16.7], [0.0, 6.9, 17.54], [0.0, 1.12, 17.54], [1.17, 4.01, 17.59], [6.85, 4.01, 17.59], [2.89, 6.85, 18.71], [5.12, 1.17, 18.71], [5.12, 6.85, 18.71], [2.89, 1.17, 18.71], [6.85, 4.01, 19.82], [1.17, 4.01, 19.82], [0.0, 1.12, 19.87], [0.0, 6.9, 19.87], [6.01, 2.0, 20.71], [2.0, 6.01, 20.71], [2.0, 2.0, 20.71], [6.01, 6.01, 20.71], [4.01, 2.89, 21.55], [4.01, 5.12, 21.55], [5.18, 0.0, 21.6], [2.84, 0.0, 21.6], [6.9, 2.84, 22.72], [1.12, 5.18, 22.72], [1.12, 2.84, 22.72], [6.9, 5.18, 22.72], [2.84, 0.0, 23.83], [5.18, 0.0, 23.83], [4.01, 5.12, 23.88], [4.01, 2.89, 23.88], [2.0, 6.01, 24.72], [6.01, 2.0, 24.72], [6.01, 6.01, 24.72], [2.0, 2.0, 24.72], [8.02, 6.9, 25.52], [0.0, 1.11, 25.5], [1.18, 4.02, 25.58], [6.84, 4.02, 25.58], [2.89, 6.82, 26.79], [5.13, 1.18, 26.75], [5.13, 6.82, 26.79], [2.89, 1.18, 26.75], [6.83, 4.03, 27.79], [1.2, 4.03, 27.78], [0.0, 1.09, 27.8], [0.0, 6.92, 27.85], [6.09, 2.01, 28.65], [1.93, 6.0, 28.74], [1.94, 2.01, 28.65], [6.09, 6.0, 28.74], [4.01, 2.87, 29.53], [4.01, 5.08, 29.69], [5.13, 0.07, 29.63], [2.89, 0.07, 29.63], [0.0, 5.09, 30.04], [0.0, 2.74, 30.01], [1.99, 3.49, 43.07], [3.98, 1.48, 43.11], [3.99, 3.49, 41.07], [1.98, 1.48, 41.07], [3.99, 1.48, 40.99], [3.99, 3.48, 38.93], [1.99, 1.48, 38.93], [1.98, 3.49, 38.84], [3.99, 1.48, 36.86], [3.98, 3.49, 36.76], [1.98, 1.47, 36.75], [1.99, 3.49, 34.74], [3.99, 3.52, 34.52], [1.95, 1.49, 34.5], [3.99, 1.39, 31.78], [3.99, 3.37, 32.54], [2.06, 1.51, 32.49], [6.0, 3.49, 43.07], [7.99, 1.48, 43.11], [8.0, 3.49, 41.07], [5.99, 1.48, 41.07], [8.0, 1.48, 40.99], [8.0, 3.48, 38.93], [6.0, 1.48, 38.93], [5.99, 3.49, 38.84], [8.0, 1.47, 36.64], [7.99, 3.48, 36.8], [5.99, 1.47, 36.75], [5.99, 3.49, 34.74], [8.0, 3.42, 34.63], [6.03, 1.49, 34.5], [8.0, 1.58, 32.46], [7.99, 3.58, 32.64], [5.92, 1.51, 32.49], [1.99, 7.5, 43.07], [3.98, 5.49, 43.11], [3.99, 7.5, 41.07], [1.98, 5.49, 41.07], [3.99, 5.49, 40.99], [3.99, 7.49, 38.93], [1.99, 5.49, 38.93], [1.98, 7.49, 38.84], [3.99, 5.49, 36.64], [3.98, 7.5, 36.75], [1.98, 5.5, 36.77], [1.98, 7.5, 34.69], [3.99, 7.44, 34.51], [2.06, 5.49, 34.56], [3.99, 5.42, 32.46], [3.99, 7.49, 32.52], [1.98, 5.49, 32.51], [6.0, 7.5, 43.07], [7.99, 5.49, 43.11], [8.0, 7.5, 41.07], [5.99, 5.49, 41.07], [8.0, 5.49, 40.99], [8.0, 7.49, 38.93], [6.0, 5.49, 38.93], [5.99, 7.49, 38.84], [8.0, 5.5, 36.86], [7.99, 7.49, 36.75], [5.99, 5.5, 36.77], [5.99, 7.5, 34.69], [8.0, 7.59, 34.54], [5.92, 5.49, 34.56], [8.0, 5.58, 32.51], [7.99, 7.57, 32.43], [6.0, 5.49, 32.51]], "relaxed_positions_A": [[8.01, 2.87, 7.29], [8.02, 5.14, 7.29], [2.93, 0.0, 7.96], [5.08, 0.0, 7.96], [4.0, 5.03, 8.21], [4.0, 2.99, 8.2], [1.95, 6.0, 8.73], [6.06, 2.01, 8.73], [6.06, 6.01, 8.73], [1.95, 2.02, 8.73], [8.02, 6.93, 9.56], [8.02, 1.09, 9.56], [1.13, 4.01, 9.6], [6.88, 4.01, 9.6], [2.89, 6.84, 10.67], [5.13, 1.18, 10.67], [5.13, 6.84, 10.67], [2.88, 1.18, 10.67], [6.85, 4.01, 11.82], [1.17, 4.01, 11.82], [0.0, 1.12, 11.89], [0.0, 6.91, 11.89], [6.01, 2.0, 12.69], [2.0, 6.01, 12.69], [2.0, 2.0, 12.69], [6.01, 6.01, 12.69], [4.01, 2.89, 13.53], [4.01, 5.12, 13.53], [5.18, 0.0, 13.58], [2.84, 0.0, 13.58], [6.9, 2.84, 14.7], [1.12, 5.18, 14.7], [1.12, 2.84, 14.7], [6.9, 5.18, 14.7], [2.84, 0.0, 15.81], [5.18, 0.0, 15.81], [4.01, 5.12, 15.86], [4.01, 2.89, 15.86], [2.0, 6.01, 16.7], [6.01, 2.0, 16.7], [6.01, 6.01, 16.7], [2.0, 2.0, 16.7], [0.0, 6.9, 17.54], [0.0, 1.12, 17.54], [1.17, 4.01, 17.59], [6.85, 4.01, 17.59], [2.89, 6.85, 18.71], [5.12, 1.17, 18.71], [5.12, 6.85, 18.71], [2.89, 1.17, 18.71], [6.85, 4.01, 19.82], [1.17, 4.01, 19.82], [0.0, 1.12, 19.87], [0.0, 6.9, 19.87], [6.01, 2.0, 20.71], [2.0, 6.01, 20.71], [2.0, 2.0, 20.71], [6.01, 6.01, 20.71], [4.01, 2.89, 21.55], [4.01, 5.12, 21.55], [5.18, 0.0, 21.6], [2.84, 0.0, 21.6], [6.9, 2.84, 22.72], [1.12, 5.18, 22.72], [1.12, 2.84, 22.72], [6.9, 5.18, 22.72], [2.84, 0.0, 23.83], [5.18, 0.0, 23.83], [4.01, 5.12, 23.88], [4.01, 2.89, 23.88], [2.0, 6.01, 24.72], [6.01, 2.0, 24.72], [6.01, 6.01, 24.72], [2.0, 2.0, 24.72], [8.02, 6.9, 25.52], [-0.0, 1.11, 25.51], [1.17, 4.01, 25.58], [6.85, 4.01, 25.58], [2.89, 6.84, 26.78], [5.13, 1.17, 26.75], [5.13, 6.84, 26.78], [2.89, 1.17, 26.76], [6.84, 4.03, 27.81], [1.18, 4.03, 27.81], [-0.0, 1.1, 27.81], [-0.0, 6.92, 27.84], [6.09, 2.02, 28.7], [1.94, 6.0, 28.73], [1.93, 2.02, 28.7], [6.08, 6.0, 28.73], [4.01, 2.9, 29.53], [4.01, 5.11, 29.67], [5.12, 0.05, 29.68], [2.9, 0.05, 29.68], [0.0, 5.1, 30.07], [-0.0, 2.73, 30.04], [2.0, 3.44, 43.05], [4.0, 1.44, 43.1], [4.0, 3.44, 41.06], [2.0, 1.43, 41.06], [4.0, 1.43, 40.98], [4.0, 3.43, 38.92], [2.0, 1.43, 38.92], [1.99, 3.44, 38.83], [4.0, 1.42, 36.72], [4.0, 3.43, 36.76], [2.0, 1.43, 36.77], [2.01, 3.43, 34.7], [4.0, 3.41, 34.45], [2.01, 1.43, 34.45], [4.0, 1.36, 31.73], [4.0, 3.34, 32.48], [2.05, 1.42, 32.47], [6.01, 3.44, 43.05], [8.01, 1.44, 43.1], [8.01, 3.44, 41.06], [6.01, 1.43, 41.06], [8.01, 1.43, 40.98], [8.01, 3.43, 38.92], [6.01, 1.43, 38.92], [6.0, 3.44, 38.83], [8.01, 1.43, 36.69], [8.01, 3.43, 36.77], [6.01, 1.43, 36.77], [6.0, 3.43, 34.7], [8.01, 3.39, 34.58], [5.99, 1.43, 34.46], [8.01, 1.5, 32.4], [8.01, 3.5, 32.61], [5.95, 1.42, 32.47], [2.0, 7.45, 43.05], [4.0, 5.44, 43.1], [4.0, 7.45, 41.06], [2.0, 5.44, 41.06], [4.0, 5.44, 40.98], [4.0, 7.44, 38.92], [2.0, 5.44, 38.92], [1.99, 7.45, 38.83], [4.0, 5.43, 36.68], [4.0, 7.44, 36.77], [2.0, 5.44, 36.76], [2.0, 7.45, 34.69], [4.0, 7.45, 34.48], [2.04, 5.44, 34.58], [4.0, 5.4, 32.41], [4.0, 7.45, 32.51], [2.0, 5.43, 32.51], [6.01, 7.45, 43.05], [8.01, 5.44, 43.1], [8.01, 7.45, 41.06], [6.01, 5.44, 41.06], [8.01, 5.44, 40.98], [8.01, 7.44, 38.92], [6.01, 5.44, 38.92], [6.0, 7.45, 38.83], [8.01, 5.45, 36.7], [8.01, 7.45, 36.75], [6.0, 5.44, 36.76], [6.01, 7.45, 34.69], [8.01, 7.51, 34.56], [5.96, 5.44, 34.58], [8.01, 5.51, 32.52], [8.01, 7.51, 32.46], [6.0, 5.43, 32.51]], "largest_force_eV_per_A": 0.073}, "notes_on_the_results": {"warnings": ["Alone, the slab of IrP₃ has states deep in its gap, as a face that isn't fully reconstructed does. Its bare levels, the dipole and the work may therefore be far from a real surface's, and so may the line-up where the crystals hardly bond.", "The Fermi level has reached r²SCAN's own valence band, whose carriers hold it back, so the barriers are less sure. The edges are read just behind the relaxed atoms.", "A negative barrier's size isn't reliable, since the edges were corrected after the charge had settled, and the k-mesh misses the band's extremum. It means that there is little or no barrier, and that the other is about the gap.", "The joined cell has rearranged, moving an atom of P in IrP₃ by 1.3 Å, and another search could end elsewhere.", "Alone, the slab of IrP₃ has rearranged, moving an atom of P by 1.3 Å, much as in the joined cell. Its bare levels are that slab's, and the work is measured against it."]}, "run_times": ["structure search with the learned potential PET-MAD and D3 (164 atoms): 473 s on 16 vCPUs (AMD EPYC).", "r²SCAN+rVV10 potentials and edges of a bulk crystal in our DFT code (16 atoms): 5 s on 16 vCPUs (AMD EPYC).", "HSE06 band edges of a bulk crystal in our DFT code (16 atoms): 12 s on 16 vCPUs (AMD EPYC).", "r²SCAN+rVV10 relaxation of a slab in our DFT code, 4 runs (68 to 164 atoms): 222 to 3,928 s each on 16 vCPUs (AMD EPYC).", "r²SCAN+rVV10 single point of a slab in our DFT code, 3 runs (68 to 164 atoms): 128 to 2,152 s each on 16 vCPUs (AMD EPYC, Intel Xeon).", "r²SCAN+rVV10 relaxation of a slab in our DFT code, 2 runs (96 to 164 atoms): 61 to 797 s each on 16 vCPUs (AMD EPYC, Intel Xeon).", "r²SCAN+rVV10 single point of a slab in our DFT code, 2 runs (96 to 164 atoms): 103 to 341 s each on 16 vCPUs (AMD EPYC)."]}